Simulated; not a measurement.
{"formula": "Nb(AsF6)F4", "space_group": "P-1", "property": "band gap", "method": {"name": "HSE06, without phonons or spin–orbit coupling, but for the values that name the coupling", "program": "dft", "known_error": "We have no test on such crystals, and in our tests on other compounds of early transition metals HSE06 was usually wider than the measured gap, mostly an edge of absorption, by 0.4 to 1.0 eV."}, "notes": ["Coordinates of k are in the reciprocal axes of the conventional cell."], "values": {"band_gap_eV": 7.02, "gap_type": "direct", "valence_top_at": "Γ", "conduction_bottom_at": "Γ", "least_direct_gap_eV": 7.02, "band_gap_with_spin_orbit_eV": 7.01}, "structure": {"cell": {"a": 5.574, "b": 6.812, "c": 9.284, "alpha": 87.6, "beta": 73.17, "gamma": 78.76}, "sites": [["Nb", "2i", 0.1662, 0.3666, 0.2299], ["As", "2i", 0.4613, 0.2559, 0.6932], ["F", "2i", 0.0032, 0.2207, 0.1438], ["F", "2i", 0.0928, 0.2772, 0.4245], ["F", "2i", 0.1572, 0.5947, 0.1172], ["F", "2i", 0.2152, 0.4603, 0.66], ["F", "2i", 0.254, 0.0969, 0.7242], ["F", "2i", 0.2892, 0.9127, 0.2762], ["F", "2i", 0.3395, 0.5517, 0.3424], ["F", "2i", 0.3591, 0.3395, 0.8769], ["F", "2i", 0.4381, 0.7848, 0.4959], ["F", "2i", 0.494, 0.2409, 0.1458]], "relaxed_in": "r²SCAN+rVV10", "starting_structure": "a guess, made by putting other elements into another crystal's structure, and relaxing or resizing it with learned potentials"}, "ground_state": {"method": "r²SCAN+rVV10", "program": "dft", "energy_above_hull_meV_per_atom": 0, "band_gap_eV": 5.42, "magnetic_order": "none"}, "notes_on_the_results": {"notes": ["The conduction bands are as low at the zone-boundary point k = (0, 0, 0.5), to within 0.01 eV.", "The gap with spin–orbit coupling is HSE06's, less the 0.01 eV that the coupling takes from the gap in r²SCAN on this structure."]}, "run_times": {"this_property": ["HSE06 single point with band energies (24 atoms, 18 k-points, bands at 6 k-points): 30 s on 16 vCPUs (AMD EPYC).", "r²SCAN single point (24 atoms, 32 k-points): 15 s on 4 vCPUs (AMD EPYC).", "r²SCAN single point (24 atoms, 140 k-points): 21 s on 16 vCPUs (AMD EPYC).", "r²SCAN single point with band energies, 2 runs (24 atoms, 32 k-points): 10 s (bands at 30 k-points) and 21 s (bands at 130 k-points) on 16 vCPUs (AMD EPYC).", "r²SCAN+SOC single point with band energies (24 atoms, 32 k-points, with a search for the band edges over many further k-points): 21 s on 16 vCPUs (AMD EPYC).", "Together these used 28 vCPU-minutes.", "Of these, the runs added for a study of the band edges with spin–orbit coupling (methods run: r²SCAN, r²SCAN+SOC) used 20 vCPU-minutes.", "A calculation may also rest on runs that weren't added for it."]}}